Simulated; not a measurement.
{"material": "amorphous As₅₁Se₄₉", "family": "chalcogenide glasses", "design": {"Ge": 0, "As": 51, "Sb": 0, "Si": 0, "Ga": 0, "chalcogens": {"Se": 100}}, "nominal_atomic_percent": {"As": 51, "Se": 49.0}, "method": "One small cell of this glass, which a learned potential quenched from the melt. r²SCAN-D3 in the DFT code relaxed the atoms without spin, in a cell whose volume the potential had set, and HSE06 was run on the result. A gap lies between a cell's highest filled and lowest empty levels at Γ. The gap without tail states leaves about four orbitals per hundred atoms out of each band. The formation energy is from the elements' crystals, with no correction. The quench is many orders of magnitude faster than any real melt's, and the glass has no hydrogen or pores, so a deposited film may be denser or lighter. This composition may crystallise or unmix when it is really melted. In tests r²SCAN-D3 lowered the potential's resting cells by 20 to 75 meV/atom, so the potential's structures are approximate.", "check_against_measurements": "None of these values has been checked against measurements.", "atoms_in_the_cell": {"As": 42, "Se": 40}, "shows_crystalline_order": false, "formation_energy_ev_per_atom": -0.012, "r2scan_gap_ev": 1.158, "r2scan_gap_without_tail_states_ev": 1.698, "hse06_gap_ev": 1.579, "hse06_gap_without_tail_states_ev": 2.162, "relaxation": {"converged": true, "steps": 36, "energy_change_ev": -2.89, "largest_force_left_ev_per_angstrom": 0.056}, "structure_from_the_learned_potential": {"cubic_cell_side_angstrom": 13.466, "positions_angstrom": {"As": [[11.663, 11.755, 5.267], [12.565, 7.464, 10.652], [4.848, 3.068, 12.3], [11.456, 12.603, 2.902], [13.362, 4.598, 2.033], [2.996, 5.273, 3.764], [13.31, 10.196, 11.984], [5.031, 6.554, 0.558], [0.925, 0.876, 3.606], [9.765, 5.596, 5.385], [5.915, 5.061, 6.183], [0.534, 5.415, 8.446], [8.505, 3.594, 8.279], [11.582, 5.98, 8.888], [6.203, 10.879, 8.843], [11.234, 6.634, 12.58], [4.516, 6.436, 9.64], [11.849, 8.013, 1.144], [2.907, 2.86, 9.162], [6.666, 13.011, 3.778], [8.457, 11.683, 6.204], [2.318, 10.775, 4.844], [11.991, 1.492, 3.571], [6.155, 8.547, 1.638], [12.871, 4.33, 4.507], [6.646, 7.533, 8.965], [8.171, 2.077, 11.388], [1.133, 10.868, 8.137], [0.525, 13.433, 10.367], [3.351, 0.547, 6.178], [3.386, 11.333, 10.823], [10.163, 9.715, 0.37], [7.643, 5.38, 2.431], [3.08, 9.448, 2.843], [6.434, 1.731, 1.495], [0.42, 2.96, 8.758], [6.922, 13.085, 0.165], [4.736, 10.01, 12.489], [2.051, 8.498, 5.879], [13.089, 3.292, 11.103], [6.88, 6.256, 12.362], [5.937, 4.666, 10.663]], "Se": [[9.065, 0.305, 12.811], [12.196, 1.056, 11.502], [4.215, 11.716, 5.962], [4.733, 0.48, 2.633], [3.458, 0.568, 8.573], [11.484, 11.49, 12.86], [6.449, 2.942, 7.169], [3.897, 5.654, 7.425], [12.032, 6.49, 5.208], [9.673, 8.33, 11.898], [5.032, 8.391, 3.783], [1.569, 4.32, 5.485], [0.933, 0.255, 5.952], [12.281, 2.505, 1.416], [9.926, 10.085, 5.119], [5.908, 1.222, 11.15], [0.474, 8.923, 0.486], [5.752, 9.029, 7.342], [0.007, 9.051, 7.013], [10.946, 4.23, 10.377], [3.637, 7.877, 12.543], [2.626, 2.521, 11.519], [8.112, 4.644, 0.156], [1.527, 12.099, 12.352], [10.129, 3.452, 6.477], [2.21, 3.92, 1.929], [4.939, 3.951, 4.268], [6.51, 9.392, 10.772], [8.049, 1.461, 3.257], [8.589, 11.01, 8.526], [8.911, 1.382, 9.193], [10.188, 13.383, 6.26], [0.325, 12.3, 2.471], [2.314, 9.475, 9.777], [1.275, 7.998, 3.633], [8.307, 7.694, 2.285], [1.073, 6.088, 10.726], [9.821, 4.659, 3.171], [7.551, 11.601, 2.002], [12.665, 11.694, 9.326]]}}, "structure_relaxed_by_dft": {"cubic_cell_side_angstrom": 13.466, "positions_angstrom": {"As": [[11.849, 11.509, 4.944], [12.696, 7.195, 11.32], [5.092, 3.384, 12.104], [11.861, 12.303, 2.557], [12.631, 4.461, 2.409], [2.374, 5.386, 2.728], [13.193, 9.631, 11.71], [4.392, 6.404, 0.637], [1.143, 0.967, 3.222], [9.907, 5.548, 5.868], [5.853, 5.464, 6.772], [0.612, 5.653, 8.651], [8.669, 3.469, 8.239], [11.681, 6.158, 9.284], [6.701, 10.578, 8.65], [11.304, 6.237, 13.161], [5.178, 6.928, 9.845], [11.399, 8.204, 1.222], [2.987, 2.956, 8.629], [6.992, 12.981, 3.732], [8.67, 10.897, 5.896], [1.966, 10.809, 5.242], [12.114, 1.09, 3.603], [5.159, 8.333, 2.036], [13.132, 3.906, 4.917], [7.152, 7.005, 8.319], [8.303, 2.008, 11.283], [1.232, 11.236, 8.2], [1.139, 0.32, 10.797], [3.53, 0.526, 5.984], [3.924, 11.756, 10.761], [9.702, 9.337, 13.188], [7.515, 5.416, 3.07], [2.414, 9.459, 3.242], [6.002, 1.319, 1.261], [0.462, 3.171, 8.799], [7.066, 12.815, 0.05], [5.148, 10.222, 12.364], [1.508, 8.526, 6.193], [13.315, 3.496, 11.249], [6.679, 6.452, 13.05], [6.498, 5.08, 10.973]], "Se": [[9.163, 0.299, 12.746], [12.855, 1.285, 12.132], [4.162, 11.618, 5.815], [4.796, 13.259, 2.703], [3.266, 0.513, 8.391], [11.061, 10.707, 11.82], [6.315, 3.266, 7.696], [3.845, 5.967, 8.025], [12.276, 5.977, 5.911], [9.6, 7.311, 11.821], [4.045, 7.855, 4.103], [1.969, 4.35, 4.952], [1.163, 0.52, 5.622], [11.34, 2.521, 1.838], [10.393, 9.567, 4.85], [5.989, 1.387, 11.063], [0.014, 9.155, 0.577], [6.187, 8.819, 7.054], [13.328, 9.268, 7.82], [11.098, 4.104, 10.359], [3.641, 8.48, 12.456], [2.984, 3.226, 11.014], [7.825, 4.664, 0.748], [2.25, 12.349, 12.414], [9.772, 3.152, 6.109], [1.181, 3.755, 1.352], [4.537, 4.5, 2.403], [6.95, 9.454, 10.762], [7.67, 1.68, 2.934], [9.085, 10.68, 8.277], [8.977, 1.234, 9.066], [9.928, 12.943, 5.435], [0.779, 12.308, 2.119], [2.751, 9.994, 9.621], [0.337, 8.485, 4.038], [7.398, 7.797, 2.727], [1.427, 6.418, 10.851], [9.881, 5.758, 3.482], [7.979, 11.641, 1.949], [13.082, 12.309, 9.629]]}}, "run_times": ["a learned potential's quench at 0.5 K/ps in LAMMPS, 4 melts to a run, 4 runs (400 atoms): 5,828 to 5,893 s each on 4 vCPUs (AMD EPYC).", "a learned potential's quench of 6 small cells in LAMMPS (79 atoms): 249 s on 4 vCPUs (Intel Xeon).", "r²SCAN-D3 relaxation, 6 runs (79 to 82 atoms): 217 to 417 s each on 16 vCPUs (AMD EPYC, Intel Xeon).", "r²SCAN-D3 single point, 6 runs (79 to 82 atoms): 10 to 22 s each on 16 vCPUs (AMD EPYC, Intel Xeon).", "HSE06 single point, 6 runs (79 to 82 atoms): 28 to 63 s each on 16 vCPUs (AMD EPYC, Intel Xeon)."]}